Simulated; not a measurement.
{"material": "amorphous Al₄₆Si₄₀Ta₁₄ oxynitride with 13% N", "family": "silicate, aluminate and oxynitride glasses", "design": {"Al": 46, "Mg": 0, "Sr": 0, "La": 0, "Y": 0, "Sc": 0, "Ta": 14, "Ti": 0, "nitrogen": 13}, "nominal_atomic_percent": {"Al": 16.86, "Si": 14.66, "Ta": 5.13, "O": 55.1, "N": 8.23}, "method": "One small cell of this glass, which a learned potential quenched from the melt. r²SCAN in the DFT code relaxed the atoms without spin, in a cell whose volume the potential had set, and HSE06 was run on the result. A gap lies between a cell's highest filled and lowest empty levels at Γ, so tail and defect states count. The formation energy is from the elements' crystals and O₂ and N₂ molecules, with no correction. The quench is many orders of magnitude faster than any real melt's, and the glass has no hydrogen or pores, so a deposited film may be denser or lighter. This composition may crystallise, unmix or lose nitrogen when it is really melted.", "check_against_measurements": "None of these values has been checked against measurements.", "atoms_in_the_cell": {"Al": 13, "N": 7, "O": 43, "Si": 12, "Ta": 4}, "shows_crystalline_order": false, "formation_energy_ev_per_atom": -2.693, "r2scan_gap_ev": 3.073, "hse06_gap_ev": 4.031, "relaxation": {"converged": true, "steps": 17, "energy_change_ev": -0.303, "largest_force_left_ev_per_angstrom": 0.021}, "structure_from_the_learned_potential": {"cubic_cell_side_angstrom": 10.171, "positions_angstrom": {"Al": [[9.371, 8.24, 1.163], [1.16, 6.399, 2.452], [6.108, 5.189, 8.663], [6.384, 3.386, 2.295], [5.561, 1.829, 4.885], [1.277, 7.345, 7.065], [8.722, 7.138, 3.871], [6.284, 5.119, 4.398], [1.958, 9.236, 2.505], [7.947, 6.958, 9.075], [1.604, 3.768, 1.026], [8.577, 5.81, 6.401], [6.78, 6.449, 1.514]], "N": [[7.042, 8.418, 9.709], [4.635, 6.302, 8.885], [4.895, 9.358, 8.032], [1.815, 6.582, 8.794], [6.86, 0.937, 9.063], [2.964, 4.198, 10.032], [8.978, 10.053, 0.853]], "O": [[5.524, 1.611, 6.644], [3.61, 9.112, 0.259], [0.742, 5.371, 1.015], [9.526, 7.136, 9.875], [6.233, 3.287, 4.088], [9.414, 1.972, 3.243], [9.784, 6.893, 6.956], [8.396, 8.702, 4.507], [9.148, 9.71, 8.501], [7.741, 6.043, 4.863], [0.341, 2.599, 0.503], [2.881, 4.153, 4.649], [0.849, 8.051, 1.778], [1.956, 2.904, 2.535], [7.204, 9.747, 6.715], [5.58, 3.468, 9.284], [3.187, 4.616, 7.438], [4.813, 3.161, 1.605], [0.105, 6.408, 3.774], [7.385, 2.63, 1.019], [3.792, 1.593, 9.937], [1.837, 0.37, 1.245], [9.122, 4.167, 6.456], [2.619, 6.873, 6.013], [0.726, 0.032, 3.394], [6.714, 5.097, 2.587], [7.954, 3.357, 8.629], [10.09, 4.647, 8.9], [0.063, 2.176, 7.759], [5.504, 4.961, 6.07], [7.087, 5.741, 10.107], [2.858, 6.121, 2.428], [4.816, 6.332, 4.117], [8.206, 7.342, 2.135], [1.183, 9.098, 6.669], [7.359, 6.05, 7.691], [1.749, 0.304, 8.874], [3.926, 1.778, 4.199], [5.231, 7.288, 1.656], [9.337, 0.66, 5.604], [3.37, 8.528, 3.167], [1.39, 2.023, 4.958], [6.811, 0.683, 4.378]], "Si": [[7.92, 9.882, 9.611], [0.506, 5.959, 9.621], [4.225, 3.125, 0.128], [9.405, 3.565, 7.897], [2.834, 0.315, 10.071], [6.008, 0.368, 7.558], [3.121, 5.463, 8.854], [7.002, 2.524, 9.621], [7.824, 9.981, 5.243], [4.078, 7.094, 2.828], [0.134, 1.207, 4.395], [2.617, 2.674, 4.017]], "Ta": [[3.687, 5.382, 5.784], [10.141, 1.217, 1.636], [5.021, 8.19, 9.427], [0.372, 0.294, 7.587]]}}, "structure_relaxed_by_dft": {"cubic_cell_side_angstrom": 10.171, "positions_angstrom": {"Al": [[9.34, 8.241, 1.18], [1.115, 6.377, 2.5], [5.974, 5.173, 8.167], [6.408, 3.4, 2.308], [5.533, 1.779, 4.86], [1.314, 7.406, 7.068], [8.67, 7.122, 3.859], [6.293, 5.087, 4.487], [1.967, 9.196, 2.582], [7.86, 6.876, 9.177], [1.651, 3.806, 1.056], [8.655, 5.867, 6.389], [6.73, 6.381, 1.553]], "N": [[7.043, 8.451, 9.67], [4.613, 6.355, 8.713], [4.923, 9.346, 7.946], [1.8, 6.618, 8.811], [6.865, 0.96, 9.022], [2.999, 4.27, 10.062], [8.995, 10.058, 0.81]], "O": [[5.507, 1.607, 6.614], [3.687, 9.14, 0.231], [0.729, 5.375, 1.02], [9.49, 7.133, 9.882], [6.156, 3.287, 4.126], [9.427, 1.94, 3.192], [9.852, 6.964, 6.871], [8.435, 8.718, 4.471], [9.183, 9.745, 8.453], [7.696, 6.09, 4.923], [0.411, 2.584, 0.537], [2.901, 4.095, 4.708], [0.821, 8.039, 1.832], [1.978, 2.916, 2.552], [7.218, 9.749, 6.683], [5.565, 3.474, 9.199], [3.097, 4.592, 7.459], [4.844, 3.234, 1.591], [0.028, 6.344, 3.789], [7.361, 2.689, 0.962], [3.774, 1.641, 9.999], [1.911, 0.335, 1.318], [9.172, 4.212, 6.413], [2.6, 6.84, 6.002], [0.741, 0.047, 3.392], [6.783, 5.078, 2.686], [7.959, 3.344, 8.531], [10.064, 4.68, 8.883], [0.119, 2.238, 7.742], [5.533, 4.937, 6.315], [6.968, 5.729, 10.132], [2.798, 6.023, 2.544], [4.786, 6.21, 4.225], [8.153, 7.35, 2.13], [1.262, 9.169, 6.692], [7.454, 6.072, 7.695], [1.746, 0.329, 8.961], [3.899, 1.7, 4.162], [5.168, 7.157, 1.75], [9.34, 0.677, 5.6], [3.345, 8.432, 3.234], [1.373, 2.019, 4.955], [6.82, 0.679, 4.35]], "Si": [[7.929, 9.908, 9.578], [0.488, 5.971, 9.626], [4.262, 3.184, 0.114], [9.42, 3.597, 7.851], [2.871, 0.328, 10.118], [6.028, 0.38, 7.509], [3.117, 5.511, 8.853], [6.997, 2.577, 9.564], [7.844, 9.982, 5.214], [4.041, 6.986, 2.915], [0.114, 1.213, 4.383], [2.62, 2.643, 4.03]], "Ta": [[3.649, 5.35, 5.833], [0.05, 1.169, 1.615], [5.043, 8.213, 9.344], [0.433, 0.351, 7.612]]}}, "run_times": ["a learned potential's quench at 7 K/ps in LAMMPS, 4 melts to a run, 4 runs (398 to 401 atoms): 3,099 to 4,263 s each on 4 vCPUs (AMD EPYC).", "a learned potential's quench of 6 small cells in LAMMPS (79 atoms): 215 s on 4 vCPUs (AMD EPYC).", "r²SCAN relaxation, 6 runs (79 to 82 atoms): 49 to 113 s each on 16 vCPUs (Intel Xeon).", "r²SCAN single point, 6 runs (79 to 82 atoms): 7 to 15 s each on 16 vCPUs (AMD EPYC, Intel Xeon).", "HSE06 single point, 6 runs (79 to 82 atoms): 20 to 31 s each on 16 vCPUs (Intel Xeon)."]}